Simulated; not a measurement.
{"formula": "EuAlSn", "space_group": "P6_3/mmc", "property": "plasma frequency and Fermi velocity", "method": {"name": "r²SCAN", "program": "The DFT code and BoltzTraP2 26.3.1", "known_error": "In our tests on 28 metals, its plasma frequencies missed the measured ones by 13% in the median and were mostly too high, most of all in the magnets Fe and FeSn, at 1.7 and 2.6 times the measured."}, "notes": ["BoltzTraP2 interpolated the bands from 176 irreducible k-points. The sums over the Fermi surface are at 300 K, without spin–orbit coupling. The plasma frequency is Drude's, unscreened. All electrons are taken to have one mean free path λ, which isn't calculated. Correlations that make electrons heavier are left out.", "These are the figures of the magnetic order that is given, and can change much with that order.", "The remaining notes are on the crystal's structure and ground state.", "r²SCAN puts Eu's filled 4f levels too high, which narrows the gap of a compound of divalent Eu or closes it, and its volume can be 5% too small.", "r²SCAN can choose the wrong magnetic order in a metal."], "caution": "The crystal's structure or ground state is in some doubt; see the notes after the results.", "values": {"plasma_frequency_eV": 1.84, "rms_fermi_velocity_1e5_m_per_s": 4.27, "resistivity_times_mean_free_path_1e-16_ohm_m2": 67.4, "lowest_plasma_frequency_eV": 1.4, "highest_plasma_frequency_eV": 2.02, "resistivity_times_mean_free_path_along_best_axis_1e-16_ohm_m2": 55.9, "resistivity_times_mean_free_path_along_worst_axis_1e-16_ohm_m2": 114, "spin_polarisation_of_current_percent": 39}, "structure": {"cell": {"a": 4.58, "c": 17.695}, "sites": [["Eu", "2a", 0, 0, 0], ["Eu", "2b", 0, 0, 0.25], ["Al", "4f", "1/3", "2/3", 0.1595], ["Sn", "4f", "1/3", "2/3", 0.6165]], "relaxed_in": "r²SCAN", "starting_structure": "a guess, made by putting other elements into another crystal's structure, and relaxing or resizing it with learned potentials"}, "ground_state": {"method": "r²SCAN", "program": "dft", "energy_above_hull_meV_per_atom": 0, "magnetic_order": "ferromagnetic", "kind_of_order_is_decided_in_this_method": false}, "notes_on_the_results": {"notes": ["The plasma frequency is 2.02 eV in the ab plane and 1.40 along c, with a root mean square of 1.84.", "The resistivity times λ is 55.9 × 10⁻¹⁶ Ω m² in the ab plane and 114 along c, with a harmonic mean of 67.4.", "The mean plasma frequency is 1.53 eV for the majority spin and 1.02 eV for the minority spin, which add in squares. In these sums the two spins have 0.15 and 0.04 states per eV and atom, with root-mean-square velocities of 3.95 and 5.44 × 10⁵ m/s. With one relaxation time, the current's spin polarisation is 39%, in favour of the majority spin.", "The remaining notes are on the crystal's structure and ground state.", "Learned potentials relaxed some other structures of this formula and put them higher, and DFT didn't calculate them, so one may still be lower.", "The magnetic order is undecided, since the lowest states are too close to rank with confidence.", "Spin–orbit coupling takes the ground state's density of states at the Fermi level from 0.20 to 0.33 per eV per atom."]}, "run_times": {"this_property": ["r²SCAN single point with band energies, 5 runs (12 atoms, 432 k-points, spin-polarised): from 10 s (bands at 28 k-points) to 31 s (bands at 320 k-points) on 16 vCPUs (AMD EPYC), summing to 1.7 min.", "BoltzTraP2, band interpolation and Boltzmann transport, 3 runs (12 atoms): from 9 s (28 bands, 28 irreducible k-points) to 13 s (30 bands, 72 irreducible k-points) on 4 vCPUs (AMD EPYC), summing to 34 s.", "Together these used 30 vCPU-minutes."]}}